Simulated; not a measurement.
{"material": "R-3m LiPb(01-12) on P2/c InNbO₄(010)", "family": "metals on semiconductors and insulators", "design": {"substrate": "InNbO4", "film": "LiPb", "fit": 1}, "method": "One abrupt interface between two stoichiometric slabs in vacuum, at 0 K, with the film strained to the substrate. Indices are on the axes of each space group's standard setting. Each crystal was relaxed beforehand in r²SCAN+rVV10 in VASP. The learned potential PET-MAD ranked its faces and endings, and with D3 chose the arrangement, and but for magnetic metals and some other magnets set the film's thinning and inner displacements and each slab's far face, which DFT holds as they are. r²SCAN+rVV10 in our DFT code (PAW, 480 eV, dipole correction) relaxed up to 6 Å on each side of the interface, and the same atoms of each slab alone, for up to three pairs of endings. The values are those of the pair with the highest work of separation less the cost of its two cuts, which is the potential's less what the bare slabs gain in DFT. Band edges are those of the unstrained bulk crystals in HSE06, plus any spin–orbit shift from r²SCAN in VASP, lined up by the atoms' potentials in each slab's middle, and followed to the interface along any field there.", "check_against_measurements": {"summary": "The barriers were compared with published measurements on 249 pairs, whatever face was measured and with a pair's two barriers related by its measured gap, and were 0.45 eV off for electrons and 0.53 for holes (root mean square), with the largest misses on wide gaps. Their differences between two substrates under one metal beat predicting none, though for electrons only narrowly without the gaps of over 5 eV, but those between two metals on one substrate didn't: they were 0.44 eV off against 0.38, though 70% of those measured at 0.2 eV or more had the right sign. The works were compared with those of 62 pairs, mostly from liquid drops on ceramics or glass and then raised by 28% (the median by which the solid metals' calculated surface energies exceed their liquids' measured surface tensions), and were 0.76 J/m² too high on average, most of all on nitrides, SiC and diamond, and their differences were worse than predicting none (1.04 against 0.54 J/m²). The dipole is unchecked. Where two metals' barriers were calculated to differ by 0.65 eV or more, the measured difference was typically a third of that, so a ranking of metals is the calculation's, and may not hold in real contacts. The 25 electron barriers that were calculated at 0.6 eV or less, with 1.5 eV or more for holes, were 0.5 eV too low on average. About a fifth of the library was added after this comparison: most of its magnets, ordered alloys and semimetals, every crystal of over 24 atoms, and those with Pr, Nd or a noble gas. Eleven electron barriers with those metals, seven of them Cr's, were then 0.77 eV off, or 0.43 without Cr on BN, which was 2.2 eV too low. Three more were stopped unfinished.", "properties": {"electron barrier": {"bar": "missed, with an error in a change of substrate of 0.63 eV, against a bar of 0.40 and 1.31 for predicting no change", "least_change_taken_as_resolved": "0.65 eV"}, "hole barrier": {"bar": "missed, with an error in a change of substrate of 0.80 eV, against a bar of 0.40 and 1.71 for predicting no change", "least_change_taken_as_resolved": "0.8 eV"}}, "failed": {"a barrier's change between two metals on one substrate": "an error of 0.44 eV, against a bar of 0.40 and 0.38 for predicting no change", "work of separation": "an error in a change of 1.04 J/m², against a bar of 0.45 and 0.54 for predicting no change"}}, "known_limit": "Against measurements of liquid metals on crystals with a gap, this method's works of separation did worse than predicting no change. They are those of ideal, clean faces, and can be many times the measured ones, above all on diamond, SiC and nitrides.", "warnings": ["Nothing tests how far the two crystals would react in time, or whether this interface could be grown. Other faces, endings or oxygen contents can give very different values."], "caution": "Some of these results are doubtful; see the notes after them.", "substrate": {"formula": "InNbO4", "space_group": "P2/c", "lattice_lengths_A": [4.849, 5.783, 5.146], "face": "(010)", "cells_in_the_ending": 1, "outer_planes_before_relaxing": "O₂, In at 0.4 Å, Nb at 1.2 Å, O₂ at 1.6 Å", "on_the_relaxed_bare_face": "each element's outermost atom lies at a depth of 0.0 Å for O, 0.6 Å for In and 1.1 Å for Nb", "hse06_gap_eV": 4.87, "r2scan_rvv10_gap_without_spin_orbit_coupling_eV": 3.82, "spin_orbit_coupling_included": true, "bare_ionisation_energy_eV": 8.0, "bare_electron_affinity_eV": 3.14}, "film": {"formula": "LiPb", "space_group": "R-3m", "lattice_lengths_A": [4.973, 4.973, 6.115], "face": "(01-12)", "cells_in_the_ending": 1, "outer_planes_before_relaxing": "LiPb, LiPb at 2.5 Å", "on_the_relaxed_bare_face": "each element's outermost atom lies at a depth of 0.0 Å for Li and 0.1 Å for Pb", "note": "The lattice lengths are the unstrained crystal's, and the bare levels the strained film's.", "bare_work_function_eV": 3.76}, "fit": "3 cells of LiPb(01-12) on 2 of InNbO₄(010), with [2-1-10] along [100], in 49.9 Å² and 126 atoms; the film is strained by −1.7% and −3.4% in the plane and +2.9% along its normal", "values": {"electron_barrier_eV": 0.93, "hole_barrier_eV": 3.94, "work_of_separation_J_per_m2": 1.19, "shortest_distance_across_A": 1.92, "interface_dipole_eV": -0.31}, "standard_errors": {}, "definitions": {"electron_barrier_eV": "The substrate's conduction edge less the Fermi level.", "hole_barrier_eV": "The Fermi level less the substrate's valence edge.", "work_of_separation_J_per_m2": "The energy to part the interface into two relaxed slabs, with the film still strained.", "shortest_distance_across_A": "The shortest distance between an atom of the substrate and one of the film.", "interface_dipole_eV": "How far joining raises the film's levels against the substrate's, from where a common vacuum level puts them."}, "search": ["the learned potential PET-MAD, with D3's dispersion, relaxed 32 placings, and has a work of separation of 1.27 J/m² for this one", "InNbO₄ ends, before relaxing and in one cell of its face, in O₂, In at 0.4 Å, Nb at 1.2 Å, O₂ at 1.6 Å", "LiPb ends, before relaxing and in one cell of its face, in LiPb, LiPb at 2.5 Å"], "other_endings": [], "bonding": "shortest distance across 1.92 Å (Li–O, the film's atom first); contacts within 1.17 times their covalent radii and 0.7 Å of both atoms' shortest: Li–O 12.0 per nm² at 1.92–2.05 Å, Pb–In 2.0 per nm² at 3.00 Å", "structure": {"cell_A": [[4.849, 0.0, 0.0], [0.184, 10.291, 0.0], [0.0, 0.0, 48.0]], "symbols": "O O In Nb O O O O Nb In O O O O In Nb O O O O Nb In O O O O In Nb O O O O Nb In O O O O In Nb O O O O Nb In O O O O In Nb O O O O Nb In O O O O In Nb O O O O Nb In O O O O In Nb O O O O Nb In O O O O In Nb O O O O Nb In O O Li Pb Li Pb Li Pb Li Pb Li Pb Li Pb Li Pb Li Pb Li Pb Li Pb Li Pb Li Pb Li Pb Li Pb Li Pb", "substrate_atoms": 96, "positions_from_the_learned_potential_A": [[1.3, 2.28, 6.82], [3.59, 0.3, 6.81], [4.91, 3.87, 7.4], [2.44, 1.29, 7.91], [1.45, 4.9, 8.47], [3.53, 2.83, 8.47], [3.49, 0.29, 9.61], [1.41, 2.29, 9.61], [2.49, 3.86, 10.1], [0.02, 1.29, 10.85], [3.74, 3.07, 11.26], [1.25, 4.65, 11.26], [1.2, 2.07, 12.6], [3.69, 0.51, 12.6], [4.92, 3.86, 12.97], [2.45, 1.29, 13.78], [1.47, 4.83, 14.22], [3.52, 2.89, 14.22], [3.48, 0.31, 15.39], [1.42, 2.26, 15.39], [2.49, 3.86, 15.84], [4.87, 1.29, 16.65], [3.74, 3.08, 17.02], [1.25, 4.64, 17.02], [1.2, 2.07, 18.38], [3.69, 0.51, 18.38], [4.92, 3.86, 18.75], [2.45, 1.29, 19.56], [1.47, 4.83, 20.0], [3.52, 2.89, 20.0], [3.48, 0.31, 21.18], [1.42, 2.26, 21.18], [2.49, 3.86, 21.62], [4.87, 1.29, 22.43], [3.74, 3.08, 22.8], [1.25, 4.64, 22.8], [1.21, 2.07, 24.16], [3.69, 0.51, 24.16], [4.91, 3.86, 24.49], [2.45, 1.29, 25.32], [1.44, 4.84, 25.77], [3.53, 2.88, 25.79], [3.57, 0.31, 26.91], [1.34, 2.26, 26.91], [2.46, 3.84, 27.33], [0.03, 1.29, 28.25], [3.3, 2.89, 28.77], [1.4, 4.74, 28.59], [1.39, 7.43, 6.82], [3.68, 5.45, 6.81], [5.01, 9.01, 7.4], [2.53, 6.44, 7.91], [1.54, 10.04, 8.47], [3.62, 7.97, 8.47], [3.58, 5.43, 9.61], [1.5, 7.44, 9.61], [2.59, 9.01, 10.1], [0.12, 6.43, 10.85], [3.83, 8.22, 11.26], [1.34, 9.79, 11.26], [1.3, 7.21, 12.6], [3.78, 5.65, 12.6], [5.01, 9.0, 12.97], [2.54, 6.43, 13.78], [1.56, 9.98, 14.22], [3.61, 8.03, 14.22], [3.57, 5.46, 15.39], [1.51, 7.4, 15.39], [2.59, 9.0, 15.84], [4.96, 6.43, 16.65], [3.83, 8.23, 17.02], [1.34, 9.78, 17.02], [1.3, 7.21, 18.38], [3.78, 5.65, 18.38], [5.01, 9.0, 18.75], [2.54, 6.43, 19.56], [1.56, 9.98, 20.0], [3.61, 8.03, 20.0], [3.57, 5.46, 21.18], [1.51, 7.4, 21.18], [2.59, 9.0, 21.62], [4.96, 6.43, 22.43], [3.83, 8.23, 22.8], [1.34, 9.78, 22.8], [1.3, 7.21, 24.18], [3.78, 5.66, 24.18], [0.17, 9.01, 24.49], [2.54, 6.43, 25.34], [1.56, 9.98, 25.79], [3.65, 8.03, 25.77], [3.61, 5.41, 26.98], [1.49, 7.45, 26.98], [2.63, 9.03, 27.34], [0.12, 6.43, 28.22], [3.69, 8.13, 28.59], [1.79, 9.98, 28.77], [2.57, 8.15, 41.19], [5.02, 9.86, 41.17], [0.15, 8.14, 38.6], [2.61, 9.86, 38.69], [2.58, 8.14, 36.09], [0.18, 9.85, 36.09], [4.96, 8.14, 33.67], [2.52, 9.88, 33.35], [2.54, 8.6, 30.05], [4.88, 9.94, 31.18], [2.45, 1.29, 41.19], [4.9, 3.0, 41.17], [0.03, 1.28, 38.6], [2.48, 3.0, 38.69], [2.45, 1.28, 36.09], [0.06, 2.99, 36.09], [0.03, 1.28, 33.73], [2.57, 2.97, 33.36], [2.45, 1.29, 29.7], [0.22, 2.92, 31.19], [2.51, 4.72, 41.19], [4.96, 6.43, 41.17], [0.09, 4.71, 38.6], [2.55, 6.43, 38.69], [2.51, 4.71, 36.09], [0.12, 6.42, 36.09], [0.14, 4.71, 33.67], [2.55, 6.42, 33.25], [2.54, 4.26, 30.04], [0.12, 6.42, 31.19]], "relaxed_positions_A": [[1.3, 2.28, 6.82], [3.59, 0.3, 6.81], [4.91, 3.87, 7.4], [2.44, 1.29, 7.91], [1.45, 4.9, 8.47], [3.53, 2.83, 8.47], [3.49, 0.29, 9.61], [1.41, 2.29, 9.61], [2.49, 3.86, 10.1], [0.02, 1.29, 10.85], [3.74, 3.07, 11.26], [1.25, 4.65, 11.26], [1.2, 2.07, 12.6], [3.69, 0.51, 12.6], [4.92, 3.86, 12.97], [2.45, 1.29, 13.78], [1.47, 4.83, 14.22], [3.52, 2.89, 14.22], [3.48, 0.31, 15.39], [1.42, 2.26, 15.39], [2.49, 3.86, 15.84], [4.87, 1.29, 16.65], [3.74, 3.08, 17.02], [1.25, 4.64, 17.02], [1.2, 2.07, 18.38], [3.69, 0.51, 18.38], [4.92, 3.86, 18.75], [2.45, 1.29, 19.56], [1.47, 4.83, 20.0], [3.52, 2.89, 20.0], [3.48, 0.31, 21.18], [1.42, 2.26, 21.18], [2.49, 3.86, 21.62], [4.87, 1.29, 22.43], [3.74, 3.08, 22.8], [1.25, 4.64, 22.8], [1.21, 2.07, 24.14], [3.68, 0.5, 24.14], [4.91, 3.85, 24.52], [2.45, 1.28, 25.33], [1.43, 4.85, 25.77], [3.53, 2.88, 25.79], [3.57, 0.31, 26.91], [1.33, 2.26, 26.9], [2.45, 3.83, 27.35], [0.03, 1.28, 28.3], [3.27, 2.9, 28.78], [1.39, 4.75, 28.59], [1.39, 7.43, 6.82], [3.68, 5.45, 6.81], [5.01, 9.01, 7.4], [2.53, 6.44, 7.91], [1.54, 10.04, 8.47], [3.62, 7.97, 8.47], [3.58, 5.43, 9.61], [1.5, 7.44, 9.61], [2.59, 9.01, 10.1], [0.12, 6.43, 10.85], [3.83, 8.22, 11.26], [1.34, 9.79, 11.26], [1.3, 7.21, 12.6], [3.78, 5.65, 12.6], [5.01, 9.0, 12.97], [2.54, 6.43, 13.78], [1.56, 9.98, 14.22], [3.61, 8.03, 14.22], [3.57, 5.46, 15.39], [1.51, 7.4, 15.39], [2.59, 9.0, 15.84], [4.96, 6.43, 16.65], [3.83, 8.23, 17.02], [1.34, 9.78, 17.02], [1.3, 7.21, 18.38], [3.78, 5.65, 18.38], [5.01, 9.0, 18.75], [2.54, 6.43, 19.56], [1.56, 9.98, 20.0], [3.61, 8.03, 20.0], [3.57, 5.46, 21.18], [1.51, 7.4, 21.18], [2.59, 9.0, 21.62], [4.96, 6.43, 22.43], [3.83, 8.23, 22.8], [1.34, 9.78, 22.8], [1.31, 7.21, 24.16], [3.77, 5.65, 24.16], [0.17, 9.01, 24.52], [2.54, 6.43, 25.35], [1.56, 9.98, 25.79], [3.65, 8.01, 25.77], [3.61, 5.41, 26.97], [1.48, 7.45, 26.97], [2.63, 9.03, 27.35], [0.12, 6.43, 28.24], [3.69, 8.11, 28.59], [1.81, 9.96, 28.78], [2.56, 8.15, 41.24], [5.02, 9.86, 41.22], [0.15, 8.15, 38.65], [2.6, 9.86, 38.74], [2.57, 8.14, 36.15], [0.18, 9.86, 36.15], [4.96, 8.14, 33.73], [2.51, 9.89, 33.43], [2.55, 8.58, 30.06], [4.86, 9.91, 31.25], [2.44, 1.29, 41.24], [4.89, 3.0, 41.22], [0.02, 1.28, 38.65], [2.48, 3.0, 38.74], [2.45, 1.28, 36.15], [0.05, 2.99, 36.15], [0.03, 1.28, 33.76], [2.58, 2.96, 33.42], [2.45, 1.28, 29.74], [0.23, 2.94, 31.25], [2.5, 4.72, 41.24], [4.95, 6.43, 41.22], [0.08, 4.72, 38.65], [2.54, 6.43, 38.74], [2.51, 4.71, 36.15], [0.11, 6.42, 36.15], [0.13, 4.7, 33.73], [2.55, 6.42, 33.3], [2.54, 4.28, 30.06], [0.12, 6.42, 31.24]], "largest_force_eV_per_A": 0.068}, "notes_on_the_results": {"warnings": ["The joined cell has rearranged, moving an atom of Li in LiPb by 1.3 Å, and another search could end elsewhere."]}, "run_times": ["structure search with the learned potential PET-MAD and D3 (126 atoms): 419 s on 16 vCPUs (AMD EPYC).", "r²SCAN+rVV10 potentials and edges of a bulk crystal in our DFT code (12 atoms): 7 s on 16 vCPUs (AMD EPYC).", "HSE06 band edges of a bulk crystal in our DFT code (12 atoms): 10 s on 16 vCPUs (AMD EPYC).", "r²SCAN+rVV10 relaxation of a slab in our DFT code, 3 runs (30 to 126 atoms): 36 to 486 s each on 16 vCPUs (AMD EPYC).", "r²SCAN+rVV10 single point of a slab in our DFT code, 3 runs (30 to 126 atoms): 48 to 303 s each on 16 vCPUs (AMD EPYC, Intel Xeon)."]}